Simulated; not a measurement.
{"series": "Local modes of Cl_S–H_i in bulk 2H-MoS₂, by charge", "what_changes": "the charge", "about": "These values are gathered from the members' own records, and the series may have further members that aren't given here. A pair of members is compared in the methods that have both. The methods disagree on it if two put it in opposite orders, each by more than any stated margin, and it's otherwise too close to tell if one is within that margin. Signs are counted likewise. A percentage is null where the mean size is within the margin. Agreement between methods doesn't show that they're right.", "quantities": [{"quantity": "the harmonic wavenumber of the highest local vibrational mode of the defect's light atoms and their neighbours, in cm⁻¹", "methods_and_checks": ["Plane-wave PAW DFT in VASP, by finite displacements, in cells of 64 to 224 sites. Each method relaxes the defect itself, on one fixed lattice. A mode counts as local only outside the host's phonon bands, so a defect with none may still vibrate faster than one whose mode lies in a gap between them. Another method's value is for the mode that is highest in r²SCAN, though it may not be that method's own highest. It's r²SCAN's value times their ratio, which may be from a smaller cell or fewer k-points. A small v is a vacancy. For modes of H, r²SCAN passed a check against 43 measured lines, mostly stretches, in Si, Ge, III–V and II–VI compounds and oxides. Taking the anharmonic fundamental where one is given, it was 3.3% off on average and 12% at worst, and its changes between defects in one host were 15% off, with the right sign in all 61 that were over 3%. Ten of those stretches have only a harmonic value, which was 5% too high on average. With the same anharmonic shifts, HSE06 was about 4% off (mostly too high), PBEsol 6% (mostly too low) and RPBE 3%."], "members": [{"member": "-1", "note": "In r²SCAN it lies 182% above the host's phonon bands. The light atom with the largest share is H (99%), which is nearest to Mo at 1.79 Å and Mo at 1.82 Å.", "r²SCAN": 1340.0, "HSE06": 1336.0, "PBEsol": 1302.0, "RPBE": 1325.0}, {"member": "0", "note": "In r²SCAN it lies 348% above the host's phonon bands. The light atom with the largest share is H (99%), which is nearest to Mo at 1.62 Å and Cl at 1.86 Å.", "r²SCAN": 2134.0, "HSE06": 2182.0, "PBEsol": 2037.0, "RPBE": 2082.0}], "agreement": {"margin": 10.0, "all methods": {"on_each_member's_sign": {"agree": 2, "disagree": 0}, "on_each_pair's_order": {"agree": 1, "disagree": 0}}, "HSE06 against r²SCAN": {"on_each_member's_sign": {"agree": 2, "disagree": 0}, "on_each_pair's_order": {"agree": 1, "disagree": 0}, "mean_difference": 22.0, "mean_absolute_difference_as_percent_of_the_mean_size": 1.5, "mean_absolute_difference_in_changes_between_members_as_percent_of_their_mean_size": 6.5}, "PBEsol against r²SCAN": {"on_each_member's_sign": {"agree": 2, "disagree": 0}, "on_each_pair's_order": {"agree": 1, "disagree": 0}, "mean_difference": -67.5, "mean_absolute_difference_as_percent_of_the_mean_size": 3.9, "mean_absolute_difference_in_changes_between_members_as_percent_of_their_mean_size": 7.4}, "RPBE against r²SCAN": {"on_each_member's_sign": {"agree": 2, "disagree": 0}, "on_each_pair's_order": {"agree": 1, "disagree": 0}, "mean_difference": -33.5, "mean_absolute_difference_as_percent_of_the_mean_size": 1.9, "mean_absolute_difference_in_changes_between_members_as_percent_of_their_mean_size": 4.7}}}]}